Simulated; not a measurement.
{"formula": "RaSr2(PO4)2", "space_group": "R-3m", "property": "orbital make-up of the electronic states", "method": {"name": "r²SCAN, with Löwdin's projections of the states", "program": "our DFT code", "known_error": "In our tests on 61 crystals, our DFT code and VASP agreed within 0.05 eV on a centre and 1 point on a share nine times in ten, but another choice of orbitals often changes a share by 10 to 60% of itself, and typically moves a centre by 0.1 eV, or by 0.3 for an early metal's d and 0.7 for a metal's p."}, "notes": ["Our DFT code projects the states on free atoms' orbitals, made orthogonal by Löwdin's method, and our own script averages over energy, so counts and shares are approximate.", "A shell's centre is the mean energy of the middle 80% of its filled states, over all its element's atoms, and its marks are the means around their 10% and 90% points. Its count includes its share of the bonds, so a formally empty shell has one too.", "What a shell has below the lowest energy that is counted, as in the 2s bands of N, O and F, is left out, so its count can be short.", "Energies are from the valence-band top, and states are counted down to −12 eV. A shell may have gaps between its marks, so its centre is a mean and needn't be a level. Weight in a distant band can pull a mark far out, and the centre too.", "The shares of the highest filled and the lowest empty state are means over any states that are degenerate with them. Those within 0.3 eV can differ, since a flatter band nearby can outweigh that state.", "The rest of the states lies in shells that aren't named, such as most elements' outer s, or in no orbital, as between the atoms. At the lowest empty state it is so large that the named shells are a poor description. Most metals' empty p shells aren't projected on, so their neighbours' counts and shares take in part of that weight.", "The empty d shells of Ra and Sr are projected on for the shares, and not for the counts.", "The d shells of Ra and Sr are wide enough to take in part of the neighbours' states, so their weight in the filled states can be too high.", "The values leave out spin–orbit coupling.", "The remaining notes are on the crystal's structure and ground state.", "Nearly all the compounds of Ra from which the hull is built are copies of like elements' compounds, so a missing competing phase is likelier than usual.", "The gap in r²SCAN is typically 20 to 30% too narrow, by our tests."], "structure": {"cell": {"a": 5.481, "c": 20.539}, "sites": [["Ra", "3a", 0, 0, 0], ["Sr", "6c", 0, 0, 0.2082], ["P", "6c", 0, 0, 0.412], ["O", "6c", 0, 0, 0.3369], ["O", "18h", 0.1531, 0.8469, 0.562]], "relaxed_in": "r²SCAN", "starting_structure": "a guess, made by putting other elements into another crystal's structure, with its cell estimated from like compounds, by learned potentials and a fit to DFT's volumes"}, "values": {"filled_shells": {"P 3p": {"electrons_per_atom": 1.0, "centre_eV": -4.69, "lower_mark_eV": -5.3, "upper_mark_eV": -3.1}, "O 2p": {"electrons_per_atom": 5.2, "centre_eV": -2.38, "lower_mark_eV": -5.6, "upper_mark_eV": -0.4}}, "shares_within_0.3_eV_of_the_valence_band_top_percent": {"O 2p": 94, "Sr 4d": 1, "Ra 6d": 1, "the rest": 4}, "shares_within_0.3_eV_of_the_conduction_band_bottom_percent": {"Sr 4d": 68, "P 3p": 5, "O 2p": 3, "Ra 6d": 2, "the rest": 22}, "shares_of_the_highest_filled_state_percent": {"O 2p": 92, "Sr 4d": 2, "the rest": 6}, "shares_of_the_lowest_empty_state_percent": {"Ra 6d": 5, "P 3p": 1, "O 2p": 1, "the rest": 92}}, "ground_state": {"method": "r²SCAN", "program": "our DFT code", "energy_above_hull_meV_per_atom": 29, "magnetic_order": "none"}, "run_times": {"this_property": ["Our DFT code, r²SCAN single point with density of states, 2 runs (13 atoms, 6×6×6 k-mesh, 12×12×12 k-mesh for the density of states): 26 to 31 s each on 16 vCPUs (Intel Xeon).", "Of these, the runs added for the analysis of the shells (methods run: r²SCAN) used 8.3 vCPU-minutes.", "Of these, the runs added for the analysis of the band edges (methods run: r²SCAN) used 6.9 vCPU-minutes.", "A calculation may also rest on runs that weren't added for it."]}}